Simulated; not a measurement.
{"formula": "Y8CoAl3", "space_group": "P6_3mc", "property": "altermagnetism and spin splitting", "method": {"name": "r²SCAN", "program": "dft", "known_error": "Its classing of a given order agreed with a second analysis for all 137 antiferromagnets in our tests, so it is as sure as the calculated order and structure."}, "notes": ["In the calculated order, spins are opposed in half of the Co–Co pairs at 6.85 Å and in all at 6.90 Å. The real crystal's pattern can be another.", "The remaining notes are on the crystal's structure and ground state.", "r²SCAN can choose the wrong magnetic order, or give one to a crystal that really has none."], "caution": "The crystal's structure or ground state is in some doubt; see the notes after the results.", "structure": {"cell": {"a": 10.243, "c": 6.896}, "sites": [["Y", "2a", 0, 0, 0], ["Y", "2b", "1/3", "2/3", 0.1039], ["Y", "6c", 0.1743, 0.8257, 0.7758], ["Y", "6c", 0.4668, 0.5332, 0.4853], ["Co", "2b", "1/3", "2/3", 0.7093], ["Al", "6c", 0.1635, 0.8365, 0.2425]], "relaxed_in": "r²SCAN", "starting_structure": "a guess, made by putting other elements into another crystal's structure, and relaxing or resizing it with learned potentials"}, "values": {"is_altermagnet": false, "largest_spin_moment_within_a_sphere_μB": 1.12, "best_other_order_less_best_altermagnet_meV_per_magnetic_atom": -6.3}, "ground_state": {"method": "r²SCAN", "program": "dft", "energy_above_hull_meV_per_atom": 0, "magnetic_order": "antiferromagnetic"}, "notes_on_the_results": {"notes": ["It isn't an altermagnet, since a translation takes one spin's atoms to the other's, which makes the two spins' bands the same at every k-point. Of the orders that were searched, the best altermagnet lies 6.3 meV per Co higher. That compares the best order of each sort on the structure and k-points of the search's rougher runs, and so leaves out what each gains by relaxing.", "The remaining notes are on the crystal's structure and ground state.", "Calculated moments can open a gap as narrow as this crystal's in one that is really a metal, as r²SCAN's do in TaSe₂, though a real gap may also be wider."]}}